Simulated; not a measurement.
{"property": "how strain changes a point defect's energies", "host": "zinc-blende BN", "formula": "BN", "defect": "Be on a site of B paired with an interstitial H", "symbol": "Be_B–H_i", "method": "Plane-wave PAW DFT, in a supercell of 256 sites with one k-point away from Γ, Gaussian smearing of 0.01 eV and no symmetry, at 0 K and without vibrations, dispersion or spin–orbit coupling. Each charge starts from its own lowest site, structure and spin, which a search of many sites, rebonded shapes and random moves had found in r²SCAN and HSE06, without strain and with an older build. HSE06 relaxed the atoms to 0.005 eV/Å without strain, and to 0.01 at each strain of the series. DD-r²SCAN and r²SCAN each moved the atoms again, without strain. Each method has its own lattice and elastic constants, and its cutoff's middle is 510 eV in HSE06, 570 eV in DD-r²SCAN and 570 eV in r²SCAN. DD-r²SCAN is a dielectric-dependent global hybrid on r²SCAN, whose 22.4% of exact exchange is the inverse of r²SCAN's optical permittivity. G₀W₀ gives only the slope of the host's gap, on r²SCAN's orbitals and lattice and among 6×6×6 k-points. Each relaxed cell was searched for lower electronic states. A strained one starts from the unstrained structure and magnetic order, so another form may come lower under strain. Dipoles come from the stress less the perfect supercell's, averaged over the defect's own symmetry. Charged formation energies have Kumagai and Oba's correction, with r²SCAN's static permittivity and its slope in the strain. Their dipoles take the band edge's own slope, in place of the program's estimated offset.", "known_error": "Against measurements, and as a share of their mean size, HSE06 missed the volumes of 12 dopants in Si, Ge, GaAs and diamond by 20% on average, the pressure shifts of 16 levels in Si, Ge, GaAs and InP by 19%, and the traceless dipoles of 6 defects in Si and diamond by 26%, with every clear sign right. Most of those levels' shifts are largely the band's own. No other host was checked, and so no oxide or nitride.", "definitions": "Strain and stress are positive in tension. The conventional cell's a lies along x and its b in the plane of x and y, and tensors are listed as xx, yy, zz, yz, xz and xy. The elastic dipole is minus the formation energy's slope in the strain, with the atoms' chemical potentials fixed. The relaxation volume is that energy's slope in the pressure, where 1 Å³ is 6.24 meV/GPa. It's the crystal's change of volume at a fixed number of sites. An atom's listed neighbours are only its nearest, and may leave out bonds that are over about a tenth longer. A charged defect's values depend on where its electrons go, and have the Fermi level tied to the valence band's top unless they name the conduction band. Where a strain splits either edge, dipoles and slopes take its mean, while the series takes the highest valence state and the lowest conduction one. Under biaxial strain the crystal is a film on the named plane with a free face, and under uniaxial stress a bar along the named direction with free sides, both by linear elasticity. Slopes are for the printed orientation under each equivalent plane or direction. The series takes at each sign the one that lowers the energy most, as if the defect could turn. Each charge is oriented and turned by itself, so the difference of two charges' printed slopes needn't be a level's.", "notes": ["At the charge -2: In the search this pair lay above its separated parts at every Fermi level, so it isn't bound, and would last only while they can't move."], "host_crystal": {"space_group": "F-43m", "a_b_c_Å": {"HSE06": [3.596, 3.596, 3.596], "DD-r²SCAN": [3.592, 3.592, 3.592], "r²SCAN": [3.61, 3.61, 3.61]}, "volume_per_atom_Å3": {"HSE06": 5.81, "DD-r²SCAN": 5.79, "r²SCAN": 5.88}, "bulk_modulus_GPa": {"HSE06": 404, "DD-r²SCAN": 411, "r²SCAN": 390}, "elastic_constants_in_HSE06_GPa": {"C11": 841, "C12": 186, "C44": 482}, "band_gap_eV": {"HSE06": 5.8, "DD-r²SCAN": 6.7, "r²SCAN": 5.0}, "gap_under_pressure_meV_per_GPa": {"HSE06": 3.3, "DD-r²SCAN": 3.8, "r²SCAN": 3.3, "G₀W₀": 5.0}, "dipole_to_add_per_unit_charge_for_the_conduction_band_in_HSE06_eV": [1.3, 1.3, 1.3, 0.0, 0.0, 0.0]}, "states": [{"charge": 0, "net_spin_μB": 0, "structure_in_HSE06": {"point_group_within_0.04_Å": "m", "in_words": "One Be has 1 H at 1.40 Å and 3 N at 1.55 to 1.63 Å, and lies 0.36 Å from a site of B, which in the perfect crystal has 4 neighbours at a mean 1.56 Å. One H lies between the sites, with 1 N at 1.02 Å and 1 Be at 1.40 Å.", "nearest_atoms_Å": ["H -0.21 -0.21 -0.63", "Be 0.21 0.21 0.63", "N -0.93 -0.93 -0.67", "N 1.01 -0.92 1.34", "N -0.92 1.01 1.34", "N 0.98 0.98 -0.58"]}, "Bader_charges_and_volumes_in_HSE06": "Be +1.69 e and 1.3 Å³; H +0.34 e and 1.5 Å³; the perfect host's B +2.24 e and 1.5 Å³; the perfect host's N -2.24 e and 10.1 Å³", "elastic_dipole_eV": {"HSE06": [11.3, 11.3, 15.8, 2.7, 2.7, -1.8], "DD-r²SCAN": [11.5, 11.5, 16.1, 2.8, 2.8, -1.8], "r²SCAN": [11.3, 11.3, 15.8, 2.8, 2.8, -1.6]}, "relaxation_volume_Å3": {"HSE06": 5.1, "DD-r²SCAN": 5.1, "r²SCAN": 5.2}, "slopes_of_the_formation_energy": {"meV_per_%_of_biaxial_strain": {"(0 0 1)": {"HSE06": -157, "DD-r²SCAN": -161, "r²SCAN": -159}, "(0 1 0), (1 0 0)": {"HSE06": -222, "DD-r²SCAN": -227, "r²SCAN": -223}}, "meV_per_%_of_strain_under_uniaxial_stress": {"[1 1 0]": {"HSE06": -61, "DD-r²SCAN": -64, "r²SCAN": -64}, "[1 -1 0]": {"HSE06": -97, "DD-r²SCAN": -99, "r²SCAN": -96}, "[1 0 -1], [0 1 -1]": {"HSE06": -85, "DD-r²SCAN": -87, "r²SCAN": -84}, "[0 1 1], [1 0 1]": {"HSE06": -139, "DD-r²SCAN": -142, "r²SCAN": -140}}}}, {"charge": -2, "net_spin_μB": 0, "structure_in_HSE06": {"point_group_within_0.04_Å": "m", "in_words": "One Be has 1 H at 1.48 Å and 4 N at 1.66 to 1.68 Å, and lies on a site of B, which in the perfect crystal has 4 neighbours at a mean 1.56 Å. One H lies between the sites, with 1 B at 1.15 Å and 1 Be at 1.48 Å. The host's other largest moves are B by 0.43 Å.", "nearest_atoms_Å": ["Be 0.43 -0.43 0.43", "H -0.43 0.43 -0.43", "B -1.10 1.10 0.22", "N -0.49 0.49 1.48", "N 1.39 -1.39 1.39", "N -0.52 -1.44 -0.52", "N 1.44 0.52 -0.52"]}, "Bader_charges_and_volumes_in_HSE06": "Be +1.70 e and 1.3 Å³; H -0.69 e and 2.8 Å³", "elastic_dipole_eV": {"HSE06": [19.2, 19.2, 20.8, 3.2, -3.2, -0.3], "DD-r²SCAN": [19.7, 19.7, 21.4, 3.4, -3.4, -0.3], "r²SCAN": [18.8, 18.8, 20.4, 3.2, -3.2, -0.3]}, "relaxation_volume_Å3": {"HSE06": 7.8, "DD-r²SCAN": 7.9, "r²SCAN": 7.9}, "relaxation_volume_with_the_Fermi_level_at_the_conduction_band_Å3": {"HSE06": 6.7, "DD-r²SCAN": 6.7, "r²SCAN": 6.9}, "slopes_of_the_formation_energy": {"meV_per_%_of_biaxial_strain": {"(0 0 1)": {"HSE06": -292, "DD-r²SCAN": -301, "r²SCAN": -289}, "(0 1 0), (1 0 0)": {"HSE06": -315, "DD-r²SCAN": -326, "r²SCAN": -312}}, "meV_per_%_of_strain_under_uniaxial_stress": {"[1 1 0]": {"HSE06": -144, "DD-r²SCAN": -149, "r²SCAN": -143}, "[1 -1 0]": {"HSE06": -150, "DD-r²SCAN": -155, "r²SCAN": -148}, "[1 0 -1], [0 1 1]": {"HSE06": -190, "DD-r²SCAN": -198, "r²SCAN": -189}, "[0 1 -1], [1 0 1]": {"HSE06": -128, "DD-r²SCAN": -131, "r²SCAN": -125}}}}], "levels": [{"transition": "(0/-2)", "above_the_valence_band_eV": {"HSE06": 5.02, "DD-r²SCAN": 5.44, "r²SCAN": 4.34}, "growth_of_its_distance_from_the_valence_band_meV_per_GPa": {"HSE06": 8, "DD-r²SCAN": 9, "r²SCAN": 8}, "growth_of_its_distance_from_the_conduction_band_meV_per_GPa": {"HSE06": -5, "DD-r²SCAN": -5, "r²SCAN": -5}}], "agreement_of_the_methods": "Each of the defect's volumes and slopes has 3 methods. Of the 17 that aren't close to zero, they agree on every sign, and their range is a median 4% of the largest size. They agree on the order of the charges' volumes.", "series_in_HSE06": {"hydrostatic_pressure": {"volume_change_%": [-1.5, 0.0, 1.5], "pressure_GPa": [6.24, 0.0, -5.89], "band_gap_eV": [5.824, 5.805, 5.784], "charge_0": {"change_in_formation_energy_meV": [191, 0, -194], "mean_distance_from_Be_to_its_1_nearest_H_Å": [1.379, 1.395, 1.412], "mean_distance_from_H_to_its_1_nearest_N_Å": [1.025, 1.019, 1.013]}, "charge_-2": {"change_in_formation_energy_meV": [298, 0, -298], "mean_distance_from_Be_to_its_1_nearest_H_Å": [1.476, 1.481, 1.486], "mean_distance_from_H_to_its_1_nearest_B_Å": [1.155, 1.154, 1.153]}, "(0/-2)_above_the_valence_band_eV": [5.078, 5.025, 4.972]}, "biaxial_strain_on_(0 0 1)_unless_another_is_named": {"strain_%": [-2.0, -1.0, 0.0, 1.0, 2.0], "stress_GPa": [-20.32, -9.8, 0.0, 9.12, 17.6], "volume_change_per_unit_strain": 1.56, "band_gap_eV": [5.566, 5.687, 5.805, 5.522, 5.257], "rise_of_the_valence_top_beyond_its_mean_slope_meV": [110, 52, 0, 95, 186], "what_spin–orbit_coupling_would_add_to_that_rise_meV": [-1, -1, 0, -8, -7], "charge_0": {"plane": ["(0 0 1)", "(0 0 1)", null, "(0 1 0)", "(0 1 0)"], "change_in_formation_energy_meV": [291, 151, 0, -225, -458], "mean_distance_from_Be_to_its_1_nearest_H_Å": [1.367, 1.379, 1.395, 1.412, 1.431], "mean_distance_from_H_to_its_1_nearest_N_Å": [1.036, 1.028, 1.019, 1.014, 1.01]}, "charge_-2": {"plane": ["(0 0 1)", "(0 0 1)", null, "(0 1 0)", "(0 1 0)"], "change_in_formation_energy_meV": [369, 191, 0, -509, -1010], "mean_distance_from_Be_to_its_1_nearest_H_Å": [1.453, 1.467, 1.481, 1.483, 1.485], "mean_distance_from_H_to_its_1_nearest_B_Å": [1.152, 1.153, 1.154, 1.152, 1.151]}, "(0/-2)_above_the_valence_band_eV": [5.064, 5.045, 5.025, 4.883, 4.749]}, "uniaxial_stress_along_[1 1 0]_unless_another_is_named": {"strain_%": [-1.0, 0.0, 1.0], "stress_GPa": [-9.84, 0.0, 9.25], "volume_change_per_unit_strain": 0.79, "band_gap_eV": [5.718, 5.805, 5.655], "rise_of_the_valence_top_beyond_its_mean_slope_meV": [53, 0, 47], "what_spin–orbit_coupling_would_add_to_that_rise_meV": [-7, 0, -7], "charge_0": {"direction": ["[1 1 0]", null, "[0 1 1]"], "change_in_formation_energy_meV": [55, 0, -143], "mean_distance_from_Be_to_its_1_nearest_H_Å": [1.382, 1.395, 1.412], "mean_distance_from_H_to_its_1_nearest_N_Å": [1.028, 1.019, 1.013]}, "charge_-2": {"direction": ["[0 1 -1]", null, "[1 0 -1]"], "change_in_formation_energy_meV": [20, 0, -292], "mean_distance_from_Be_to_its_1_nearest_H_Å": [1.472, 1.481, 1.474], "mean_distance_from_H_to_its_1_nearest_B_Å": [1.152, 1.154, 1.151]}, "(0/-2)_above_the_valence_band_eV": [5.007, 5.025, 4.95]}}, "run_times": ["HSE06 relaxation and search for lower states of the perfect supercell, in the DFT code (256 atoms): 29 s on one H200.", "HSE06 relaxation and search for lower states, in the DFT code, 2 runs (257 atoms): 32 to 35 s each on one H100.", "HSE06 relaxations and searches for lower states under strain of the perfect supercell, in the DFT code, 2 runs (256 atoms): 44 to 46 s each on one H100.", "HSE06 relaxations and searches for lower states under strain of the perfect supercell, in the DFT code, 5 runs (256 atoms): 43 to 103 s each on one H200.", "HSE06 relaxations and searches for lower states under strain, in the DFT code, 2 runs (257 atoms): 184 to 192 s each on one H100.", "DD-r²SCAN relaxation and search for lower states of the perfect supercell, in the DFT code (256 atoms): 29 s on one H200.", "DD-r²SCAN relaxation and search for lower states, in the DFT code, 2 runs (257 atoms): 34 to 38 s each on one H100.", "r²SCAN relaxation and search for lower states of the perfect supercell, in the DFT code (256 atoms): 100 s on 8 vCPUs (AMD EPYC).", "r²SCAN relaxation and search for lower states, in the DFT code, 2 runs (257 atoms): 150 to 233 s each on 8 vCPUs (AMD EPYC 9755, Intel Xeon 6975P-C)."]}